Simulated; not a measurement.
{"material": "Pm-3m Ti₃InN(111) on Fd-3m Si(111)", "family": "metals on semiconductors and insulators", "design": {"substrate": "Si", "film": "Ti3InN", "fit": 1}, "method": "One abrupt interface between two stoichiometric slabs in vacuum, at 0 K, with the film strained to the substrate. Indices are on the axes of each space group's standard setting. Each crystal was relaxed beforehand in r²SCAN+rVV10 in VASP. The learned potential PET-MAD ranked its faces and endings, and with D3 chose the arrangement, and but for magnetic metals and some other magnets set the film's thinning and inner displacements and each slab's far face, which DFT holds as they are. r²SCAN+rVV10 in our DFT code (PAW, 480 eV, dipole correction) relaxed up to 6 Å on each side of the interface, and the same atoms of each slab alone, for up to three pairs of endings. The values are those of the pair with the highest work of separation less the cost of its two cuts, which is the potential's less what the bare slabs gain in DFT. Band edges are those of the unstrained bulk crystals in HSE06, plus any spin–orbit shift from r²SCAN in VASP, lined up by the atoms' potentials in each slab's middle, and followed to the interface along any field there.", "check_against_measurements": {"summary": "The barriers were compared with published measurements on 249 pairs, whatever face was measured and with a pair's two barriers related by its measured gap, and were 0.45 eV off for electrons and 0.53 for holes (root mean square), with the largest misses on wide gaps. Their differences between two substrates under one metal beat predicting none, though for electrons only narrowly without the gaps of over 5 eV, but those between two metals on one substrate didn't: they were 0.44 eV off against 0.38, though 70% of those measured at 0.2 eV or more had the right sign. The works were compared with those of 62 pairs, mostly from liquid drops on ceramics or glass and then raised by 28% (the median by which the solid metals' calculated surface energies exceed their liquids' measured surface tensions), and were 0.76 J/m² too high on average, most of all on nitrides, SiC and diamond, and their differences were worse than predicting none (1.04 against 0.54 J/m²). The dipole is unchecked. Where two metals' barriers were calculated to differ by 0.65 eV or more, the measured difference was typically a third of that, so a ranking of metals is the calculation's, and may not hold in real contacts. The 25 electron barriers that were calculated at 0.6 eV or less, with 1.5 eV or more for holes, were 0.5 eV too low on average. About a fifth of the library was added after this comparison: most of its magnets, ordered alloys and semimetals, every crystal of over 24 atoms, and those with Pr, Nd or a noble gas. Eleven electron barriers with those metals, seven of them Cr's, were then 0.77 eV off, or 0.43 without Cr on BN, which was 2.2 eV too low. Three more were stopped unfinished.", "properties": {"electron barrier": {"bar": "missed, with an error in a change of substrate of 0.63 eV, against a bar of 0.40 and 1.31 for predicting no change", "least_change_taken_as_resolved": "0.65 eV"}, "hole barrier": {"bar": "missed, with an error in a change of substrate of 0.80 eV, against a bar of 0.40 and 1.71 for predicting no change", "least_change_taken_as_resolved": "0.8 eV"}}, "failed": {"a barrier's change between two metals on one substrate": "an error of 0.44 eV, against a bar of 0.40 and 0.38 for predicting no change", "work of separation": "an error in a change of 1.04 J/m², against a bar of 0.45 and 0.54 for predicting no change"}}, "warnings": ["Nothing tests how far the two crystals would react in time, or whether this interface could be grown. Other faces, endings or oxygen contents can give very different values."], "caution": "Some of these results are doubtful; see the notes after them.", "substrate": {"formula": "Si", "space_group": "Fd-3m", "lattice_lengths_A": [5.431, 5.431, 5.431], "face": "(111)", "cells_in_the_ending": 1, "outer_planes_before_relaxing": "Si, Si at 0.8 Å", "hse06_gap_eV": 1.12, "r2scan_rvv10_gap_without_spin_orbit_coupling_eV": 0.72, "spin_orbit_coupling_included": false}, "film": {"formula": "Ti3InN", "space_group": "Pm-3m", "lattice_lengths_A": [4.179, 4.179, 4.179], "face": "(111)", "cells_in_the_ending": 1, "outer_planes_before_relaxing": "Ti₃In, N at 1.2 Å, Ti₃In at 2.4 Å", "on_the_relaxed_bare_face": "each element's outermost atom lies at a depth of 0.0 Å for In, 0.5 Å for Ti and 1.6 Å for N", "note": "The lattice lengths are the unstrained crystal's, and the bare levels the strained film's.", "bare_work_function_eV": 4.59}, "fit": "3 cells of Ti₃InN(111) on 7 of Si(111), with [11-2] along [2-31], in 89.4 Å² and 194 atoms; the film is strained by −0.7% and −0.7% in the plane and +0.9% along its normal", "values": {"electron_barrier_eV": 0.51, "hole_barrier_eV": 0.61, "shortest_distance_across_A": 2.5}, "standard_errors": {}, "definitions": {"electron_barrier_eV": "The substrate's conduction edge less the Fermi level.", "hole_barrier_eV": "The Fermi level less the substrate's valence edge.", "shortest_distance_across_A": "The shortest distance between an atom of the substrate and one of the film."}, "search": ["the learned potential PET-MAD, with D3's dispersion, relaxed 32 placings of 2 pairs of endings, and has a work of separation of 3.21 J/m² for this one", "Si ends, before relaxing and in one cell of its face, in Si, Si at 0.8 Å", "Ti₃InN ends, before relaxing and in one cell of its face, in Ti₃In, N at 1.2 Å, Ti₃In at 2.4 Å", "the far face of Si, away from the interface, is capped with hydrogen, which the count of atoms includes"], "bonding": "shortest distance across 2.50 Å (Ti–Si, the film's atom first); contacts within 1.17 times their covalent radii and 0.7 Å of both atoms' shortest: Ti–Si 26.8 per nm² at 2.50–3.08 Å, In–Si 3.4 per nm² at 2.73–2.74 Å", "structure": {"cell_A": [[-1.92, 9.977, 0.0], [-7.681, -6.652, 0.0], [0.0, 0.0, 50.4]], "symbols": "Si Si Si Si Si Si Si Si Si Si Si Si Si Si Si Si H Si Si Si Si Si Si Si Si Si Si Si Si Si Si Si Si H Si Si Si Si Si Si Si Si Si Si Si Si Si Si Si Si H Si Si Si Si Si Si Si Si Si Si Si Si Si Si Si Si H Si Si Si Si Si Si Si Si Si Si Si Si Si Si Si Si H Si Si Si Si Si Si Si Si Si Si Si Si Si Si Si Si H Si Si Si Si Si Si Si Si Si Si Si Si Si Si Si Si H N Ti Ti Ti In N Ti Ti Ti In N Ti Ti Ti In N Ti Ti Ti In N Ti Ti Ti In N Ti Ti Ti In N Ti Ti Ti In N Ti Ti Ti In N Ti Ti Ti In N Ti Ti Ti In N Ti Ti Ti In N Ti Ti Ti In N Ti Ti Ti In N Ti Ti Ti In N Ti Ti Ti In", "substrate_atoms": 119, "positions_from_the_learned_potential_A": [[-5.75, -3.32, 8.2], [-3.83, -2.21, 8.95], [-3.83, -2.21, 11.3], [-5.75, -1.11, 12.08], [-5.76, -1.11, 14.43], [-5.76, -3.33, 15.21], [-5.76, -3.33, 17.56], [-3.84, -2.22, 18.35], [-3.84, -2.22, 20.7], [-5.76, -1.11, 21.48], [-5.76, -1.11, 23.83], [-5.76, -3.33, 24.62], [-5.74, -3.32, 26.96], [-3.82, -2.21, 27.74], [-3.82, -2.19, 30.1], [-5.78, -1.04, 30.83], [-5.75, -3.32, 6.7], [-7.67, 0.0, 8.2], [-5.75, 1.11, 8.95], [-5.75, 1.11, 11.3], [-7.67, 2.22, 12.08], [-7.68, 2.22, 14.43], [-7.68, 0.0, 15.21], [-7.68, 0.0, 17.56], [-5.76, 1.11, 18.35], [-5.76, 1.11, 20.7], [-7.68, 2.22, 21.48], [-7.68, 2.22, 23.83], [-7.68, 0.0, 24.62], [-7.69, -0.0, 26.92], [-5.76, 1.1, 27.64], [-5.83, 1.11, 29.94], [-7.75, 2.17, 30.83], [-7.67, 0.01, 6.7], [-3.83, 0.0, 8.2], [-1.91, 1.11, 8.95], [-1.91, 1.11, 11.3], [-3.83, 2.22, 12.08], [-3.84, 2.22, 14.43], [-3.84, 0.0, 15.21], [-3.84, 0.0, 17.56], [-1.92, 1.11, 18.35], [-1.92, 1.11, 20.7], [-3.84, 2.22, 21.48], [-3.84, 2.22, 23.83], [-3.84, 0.0, 24.62], [-3.76, 0.03, 27.0], [-1.93, 1.11, 28.08], [-1.93, 1.1, 31.19], [-4.15, 2.25, 31.04], [-3.83, 0.01, 6.7], [-5.75, 3.33, 8.2], [-3.83, 4.44, 8.95], [-3.83, 4.44, 11.3], [-5.75, 5.55, 12.08], [-5.76, 5.54, 14.43], [-5.76, 3.33, 15.21], [-5.76, 3.33, 17.56], [-3.84, 4.43, 18.35], [-3.84, 4.43, 20.7], [-5.76, 5.54, 21.48], [-5.76, 5.54, 23.83], [-5.76, 3.33, 24.62], [-5.79, 3.34, 26.96], [-3.85, 4.4, 27.75], [-3.85, 4.39, 30.11], [-5.78, 5.55, 30.78], [-5.75, 3.33, 6.7], [-9.59, 3.33, 8.2], [-7.67, 4.44, 8.95], [-7.67, 4.44, 11.3], [-7.67, -4.43, 12.08], [-7.68, -4.43, 14.43], [-7.68, -6.65, 15.21], [-7.68, -6.65, 17.56], [-7.68, 4.43, 18.35], [-7.68, 4.43, 20.7], [-7.68, -4.43, 21.48], [-7.68, -4.43, 23.83], [0.0, 0.0, 24.62], [-0.08, 0.06, 27.0], [-7.71, 4.44, 27.74], [-7.73, 4.44, 30.11], [-7.51, -4.2, 31.03], [-9.59, 3.33, 6.7], [-1.91, 3.33, 8.2], [-7.67, -2.21, 8.95], [-7.67, -2.21, 11.3], [-1.91, 5.55, 12.08], [-1.92, 5.54, 14.43], [-1.92, 3.33, 15.21], [-1.92, 3.33, 17.56], [-7.68, -2.22, 18.35], [-7.68, -2.22, 20.7], [-1.92, 5.54, 21.48], [-1.92, 5.54, 23.83], [-1.92, 3.33, 24.62], [-1.94, 3.23, 27.0], [-7.7, -2.23, 27.63], [-7.66, -2.17, 29.94], [-1.87, 5.51, 30.83], [-1.91, 3.33, 6.7], [-3.83, 6.66, 8.2], [-1.91, 7.76, 8.95], [-1.91, 7.76, 11.3], [-1.91, -1.11, 12.08], [-1.92, -1.11, 14.43], [-3.84, 6.65, 15.21], [-3.84, 6.65, 17.56], [-1.92, 7.76, 18.35], [-1.92, 7.76, 20.7], [-1.92, -1.11, 21.48], [-1.92, -1.11, 23.83], [-3.84, 6.65, 24.62], [-3.85, 6.62, 26.96], [-1.92, 7.77, 27.63], [-1.9, 7.7, 29.94], [-1.81, -1.4, 31.03], [-3.83, 6.66, 6.7], [-2.57, 4.43, 43.7], [-3.19, 0.01, 42.89], [-0.36, 0.55, 42.9], [-2.25, 2.74, 42.9], [-7.05, -3.33, 42.77], [-1.93, 1.1, 41.61], [-0.65, 2.21, 40.38], [-3.53, 1.65, 40.37], [-7.37, -1.67, 40.38], [-2.57, 4.43, 40.34], [-7.05, -3.34, 39.17], [-5.77, -2.23, 37.96], [-0.97, 3.86, 37.95], [-6.73, -5.0, 37.95], [-1.93, 1.09, 37.95], [-2.56, 4.5, 36.75], [-3.25, -0.05, 35.68], [-0.28, 0.52, 35.68], [-2.26, 2.81, 35.68], [-7.02, -3.3, 35.5], [-1.93, 1.1, 34.63], [-0.72, 2.17, 33.33], [-5.4, -3.9, 32.93], [-7.47, -1.66, 32.71], [-2.6, 4.37, 33.21], [-4.49, -1.12, 43.7], [-7.03, 4.44, 42.89], [-4.2, 4.99, 42.9], [-4.17, -2.8, 42.9], [-3.21, 7.75, 42.77], [-5.77, 5.53, 41.61], [-4.49, 6.64, 40.38], [-5.45, -3.89, 40.37], [-1.61, -0.56, 40.38], [-4.49, -1.12, 40.34], [-3.21, 7.75, 39.17], [-1.93, 8.85, 37.96], [-2.89, -1.68, 37.95], [-2.89, 6.08, 37.95], [-5.77, 5.53, 37.95], [-4.57, -1.15, 36.75], [-7.06, 4.45, 35.53], [-4.19, 4.95, 35.52], [-4.14, -2.79, 35.52], [-3.19, 7.7, 35.5], [-5.77, 5.53, 34.26], [-4.53, 6.6, 32.93], [-1.55, 7.28, 32.71], [-1.6, -0.49, 33.33], [-4.42, -1.11, 33.21], [-8.33, 3.32, 43.7], [-1.27, 5.55, 42.89], [-6.12, -0.56, 42.9], [-8.01, 1.63, 42.9], [-5.13, 2.21, 42.77], [-7.69, -0.01, 41.61], [-6.41, 1.1, 40.38], [-1.61, 7.19, 40.37], [-5.45, 3.87, 40.38], [-8.33, 3.32, 40.34], [-5.13, 2.21, 39.17], [-3.85, 3.31, 37.96], [-6.73, 2.75, 37.95], [-4.81, 0.54, 37.95], [-7.69, -0.02, 37.95], [-8.27, 3.26, 36.75], [-1.24, 5.55, 35.43], [-6.14, -0.54, 35.42], [-8.01, 1.59, 35.43], [-5.18, 2.21, 35.5], [-7.69, -0.01, 34.05], [-6.37, 1.01, 32.71], [-3.47, 1.61, 33.33], [-5.48, 3.94, 32.92], [-8.37, 3.37, 33.21]], "relaxed_positions_A": [[-5.75, -3.32, 8.2], [-3.83, -2.21, 8.95], [-3.83, -2.21, 11.3], [-5.75, -1.11, 12.08], [-5.76, -1.11, 14.43], [-5.76, -3.33, 15.21], [-5.76, -3.33, 17.56], [-3.84, -2.22, 18.35], [-3.84, -2.22, 20.7], [-5.76, -1.11, 21.48], [-5.76, -1.11, 23.83], [-5.76, -3.33, 24.62], [-5.74, -3.32, 26.96], [-3.83, -2.21, 27.73], [-3.85, -2.21, 30.09], [-5.77, -1.01, 30.85], [-5.75, -3.32, 6.7], [-7.67, 0.0, 8.2], [-5.75, 1.11, 8.95], [-5.75, 1.11, 11.3], [-7.67, 2.22, 12.08], [-7.68, 2.22, 14.43], [-7.68, 0.0, 15.21], [-7.68, 0.0, 17.56], [-5.76, 1.11, 18.35], [-5.76, 1.11, 20.7], [-7.68, 2.22, 21.48], [-7.68, 2.22, 23.83], [-7.68, 0.0, 24.62], [-7.68, -0.0, 26.93], [-5.76, 1.1, 27.65], [-5.82, 1.16, 29.97], [-7.77, 2.17, 30.85], [-7.67, 0.01, 6.7], [-3.83, 0.0, 8.2], [-1.91, 1.11, 8.95], [-1.91, 1.11, 11.3], [-3.83, 2.22, 12.08], [-3.84, 2.22, 14.43], [-3.84, 0.0, 15.21], [-3.84, 0.0, 17.56], [-1.92, 1.11, 18.35], [-1.92, 1.11, 20.7], [-3.84, 2.22, 21.48], [-3.84, 2.22, 23.83], [-3.84, 0.0, 24.62], [-3.77, 0.03, 27.01], [-1.92, 1.11, 28.08], [-1.93, 1.11, 31.22], [-4.15, 2.31, 31.08], [-3.83, 0.01, 6.7], [-5.75, 3.33, 8.2], [-3.83, 4.44, 8.95], [-3.83, 4.44, 11.3], [-5.75, 5.55, 12.08], [-5.76, 5.54, 14.43], [-5.76, 3.33, 15.21], [-5.76, 3.33, 17.56], [-3.84, 4.43, 18.35], [-3.84, 4.43, 20.7], [-5.76, 5.54, 21.48], [-5.76, 5.54, 23.83], [-5.76, 3.33, 24.62], [-5.78, 3.34, 26.95], [-3.84, 4.41, 27.72], [-3.84, 4.42, 30.08], [-5.78, 5.53, 30.93], [-5.75, 3.33, 6.7], [-9.59, 3.33, 8.2], [-7.67, 4.44, 8.95], [-7.67, 4.44, 11.3], [-7.67, -4.43, 12.08], [-7.68, -4.43, 14.43], [-7.68, -6.65, 15.21], [-7.68, -6.65, 17.56], [-7.68, 4.43, 18.35], [-7.68, 4.43, 20.7], [-7.68, -4.43, 21.48], [-7.68, -4.43, 23.83], [0.0, 0.0, 24.62], [-0.08, 0.04, 27.01], [-7.71, 4.43, 27.72], [-7.7, 4.42, 30.07], [-7.45, -4.23, 31.07], [-9.59, 3.33, 6.7], [-1.91, 3.33, 8.2], [-7.67, -2.21, 8.95], [-7.67, -2.21, 11.3], [-1.91, 5.55, 12.08], [-1.92, 5.54, 14.43], [-1.92, 3.33, 15.21], [-1.92, 3.33, 17.56], [-7.68, -2.22, 18.35], [-7.68, -2.22, 20.7], [-1.92, 5.54, 21.48], [-1.92, 5.54, 23.83], [-1.92, 3.33, 24.62], [-1.93, 3.24, 27.01], [-7.69, -2.22, 27.65], [-7.61, -2.2, 29.97], [-1.85, 5.49, 30.86], [-1.91, 3.33, 6.7], [-3.83, 6.66, 8.2], [-1.91, 7.76, 8.95], [-1.91, 7.76, 11.3], [-1.91, -1.11, 12.08], [-1.92, -1.11, 14.43], [-3.84, 6.65, 15.21], [-3.84, 6.65, 17.56], [-1.92, 7.76, 18.35], [-1.92, 7.76, 20.7], [-1.92, -1.11, 21.48], [-1.92, -1.11, 23.83], [-3.84, 6.65, 24.62], [-3.85, 6.63, 26.96], [-1.92, 7.76, 27.65], [-1.94, 7.68, 29.97], [-1.86, -1.42, 31.07], [-3.83, 6.66, 6.7], [-2.57, 4.44, 43.77], [-3.19, 0.02, 42.97], [-0.35, 0.57, 42.97], [-2.24, 2.75, 42.97], [-7.05, -3.32, 42.84], [-1.93, 1.11, 41.68], [-0.65, 2.22, 40.45], [-3.52, 1.66, 40.44], [-7.36, -1.66, 40.45], [-2.56, 4.44, 40.41], [-7.05, -3.33, 39.25], [-5.77, -2.22, 38.03], [-0.97, 3.87, 38.02], [-6.72, -4.99, 38.03], [-1.93, 1.1, 38.03], [-2.53, 4.51, 36.8], [-3.23, -0.04, 35.75], [-0.29, 0.55, 35.74], [-2.26, 2.81, 35.75], [-7.03, -3.29, 35.55], [-1.93, 1.11, 34.65], [-0.72, 2.19, 33.37], [-5.4, -3.85, 33.13], [-7.48, -1.63, 32.72], [-2.62, 4.35, 33.22], [-4.49, -1.11, 43.77], [-7.03, 4.45, 42.97], [-4.19, 5.0, 42.97], [-4.16, -2.79, 42.97], [-3.21, 7.76, 42.84], [-5.77, 5.55, 41.68], [-4.49, 6.65, 40.45], [-5.44, -3.88, 40.44], [-1.6, -0.55, 40.45], [-4.48, -1.1, 40.41], [-3.21, 7.76, 39.25], [-1.93, 8.87, 38.03], [-2.89, -1.67, 38.02], [-2.88, 6.1, 38.03], [-5.77, 5.54, 38.03], [-4.57, -1.12, 36.8], [-7.05, 4.45, 35.62], [-4.18, 4.97, 35.62], [-4.15, -2.79, 35.62], [-3.18, 7.72, 35.55], [-5.76, 5.55, 34.36], [-4.5, 6.6, 33.11], [-1.52, 7.29, 32.72], [-1.59, -0.48, 33.37], [-4.38, -1.12, 33.22], [-8.33, 3.33, 43.77], [-1.27, 5.56, 42.97], [-6.11, -0.54, 42.97], [-8.0, 1.64, 42.97], [-5.13, 2.22, 42.84], [-7.69, 0.0, 41.68], [-6.41, 1.11, 40.45], [-1.6, 7.21, 40.44], [-5.44, 3.88, 40.45], [-8.33, 3.33, 40.41], [-5.13, 2.22, 39.25], [-3.85, 3.32, 38.03], [-6.73, 2.77, 38.02], [-4.8, 0.55, 38.03], [-7.69, -0.0, 38.03], [-8.28, 3.26, 36.8], [-1.25, 5.59, 35.46], [-6.15, -0.55, 35.46], [-7.99, 1.6, 35.46], [-5.17, 2.2, 35.55], [-7.69, -0.0, 34.05], [-6.38, 0.99, 32.72], [-3.46, 1.6, 33.37], [-5.48, 3.92, 33.14], [-8.37, 3.42, 33.22]], "largest_force_eV_per_A": 0.048}, "notes_on_the_results": {"warnings": ["Alone, the slab of Si has states deep in its gap, as a face that isn't fully reconstructed does. Its bare levels, the dipole and the work may therefore be far from a real surface's, and so may the line-up where the crystals hardly bond."]}, "run_times": ["structure search with the learned potential PET-MAD and D3 (194 atoms): 571 s on 16 vCPUs (AMD EPYC).", "r²SCAN+rVV10 potentials and edges of a bulk crystal in our DFT code (2 atoms): 5 s on 16 vCPUs (Intel Xeon).", "HSE06 band edges of a bulk crystal in our DFT code (2 atoms): 6 s on 16 vCPUs (Intel Xeon).", "r²SCAN+rVV10 relaxation of a slab in our DFT code, 5 runs (75 to 194 atoms): 105 to 789 s each on 16 vCPUs (AMD EPYC).", "r²SCAN+rVV10 single point of a slab in our DFT code, 2 runs (194 atoms): 269 to 288 s each on 60 vCPUs (Intel Xeon).", "r²SCAN+rVV10 single point of a slab in our DFT code, 3 runs (75 to 119 atoms): 98 to 113 s each on 16 vCPUs (AMD EPYC)."]}